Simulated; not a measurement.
{"formula": "YRh4Zn8", "space_group": "I4/mmm", "property": "plasma frequency and Fermi velocity", "method": {"name": "r²SCAN", "program": "The DFT code and BoltzTraP2 26.3.1", "known_error": "In our tests on 28 metals, its plasma frequencies missed the measured ones by 13% in the median and were mostly too high, most of all in the magnets Fe and FeSn, at 1.7 and 2.6 times the measured."}, "notes": ["BoltzTraP2 interpolated the bands from 1765 irreducible k-points. The sums over the Fermi surface are at 300 K, without spin–orbit coupling. The plasma frequency is Drude's, unscreened. All electrons are taken to have one mean free path λ, which isn't calculated. Correlations that make electrons heavier are left out."], "values": {"plasma_frequency_eV": 4.57, "rms_fermi_velocity_1e5_m_per_s": 6.42, "resistivity_times_mean_free_path_1e-16_ohm_m2": 16.5, "lowest_plasma_frequency_eV": 3.17, "highest_plasma_frequency_eV": 5.12, "resistivity_times_mean_free_path_along_best_axis_1e-16_ohm_m2": 13.5, "resistivity_times_mean_free_path_along_worst_axis_1e-16_ohm_m2": 30.3}, "structure": {"cell": {"a": 8.44, "c": 5.586}, "sites": [["Y", "2a", 0, 0, 0], ["Rh", "8f", 0.25, 0.25, 0.25], ["Zn", "8i", 0.3395, 0, 0], ["Zn", "8j", 0.2752, 0.5, 0]], "relaxed_in": "r²SCAN", "starting_structure": "a guess, made by putting other elements into a known structure and scaling its cell"}, "ground_state": {"method": "r²SCAN", "program": "dft", "energy_above_hull_meV_per_atom": 31, "magnetic_order": "none"}, "notes_on_the_results": {"notes": ["The plasma frequency is 5.12 eV in the ab plane and 3.17 along c, with a root mean square of 4.57. On their own k-mesh, these sums have 0.30 states per eV and atom at the Fermi level.", "The resistivity times λ is 13.5 × 10⁻¹⁶ Ω m² in the ab plane and 30.3 along c, with a harmonic mean of 16.5."]}, "run_times": {"this_property": ["r²SCAN single point with band energies (13 atoms, 256 k-points, bands at 46 k-points): 43 s on 4 vCPUs (Intel Xeon).", "r²SCAN single point with band energies, 9 runs (13 atoms, 256 k-points): from 14 s (bands at 120 k-points) to 87 s (bands at 882 k-points) on 16 vCPUs, summing to 4.6 min.", "BoltzTraP2, band interpolation and Boltzmann transport, 5 runs (13 atoms, 7 bands): from 8 s (46 irreducible k-points) to 36 s (1,765 irreducible k-points) on 4 vCPUs (AMD EPYC), summing to 77 s.", "Together these used 81 vCPU-minutes."]}}